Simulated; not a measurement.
{"formula": "Pb4LaSb3O13", "space_group": "R3m", "property": "effective masses", "method": {"name": "r²SCAN without spin–orbit coupling or phonons, as the bare bands' conductivity masses, averaged over each edge's carriers at 300 K", "program": "The DFT code and BoltzTraP2 26.3.1", "known_error": "We have no test on bands as narrow as its holes', whose masses depend strongly on the functional, and whose real carriers often hop as small polarons, while in our tests the electrons' masses of 12 semiconductors were 8% off HSE06's."}, "notes": ["A carrier's mass is the harmonic mean over directions.", "The distance to the next band is the least at one k-point, among the states within 0.1 eV of the edge.", "Spin–orbit coupling on its heavy atoms can change the masses markedly.", "Values are capped at 50 mₑ. A heavier mass is only rough, and the interpolation's noise can make it far too light.", "Coordinates of k are in the reciprocal axes of the conventional cell.", "The remaining notes are on the crystal's structure and ground state.", "The gap in r²SCAN is typically 20 to 30% too narrow, by our tests.", "With spin–orbit coupling a gap in r²SCAN is usually too narrow, so it needn't be nearer the real one than the gap without."], "values": {"electron_mass_mₑ": 0.4, "electron_masses_by_direction_mₑ": {"in the ab plane": 0.42, "along c": 0.37}, "electron_density_of_states_mass_mₑ": 0.4, "effective_density_of_conduction_states_at_300_K_per_cm3": 6.3e+18, "conduction_bottom_at": "Γ", "distance_to_the_next_conduction_band_eV": 1.16, "hole_mass_mₑ": 14, "hole_masses_by_direction_mₑ": {"in the ab plane": 9.7, "along c": "over 50"}, "hole_density_of_states_mass_mₑ": 18, "effective_density_of_valence_states_at_300_K_per_cm3": 1.9e+21, "valence_top_at": "zone-boundary point k = (0, 0.5, 1)", "distance_to_the_next_valence_band_eV": 0.03}, "structure": {"cell": {"a": 7.625, "c": 18.889}, "sites": [["Pb", "3a", 0, 0, 0], ["Pb", "9b", 0.1633, 0.8367, 0.8287], ["La", "3a", 0, 0, 0.4972], ["Sb", "9b", 0.1674, 0.8326, 0.3325], ["O", "3a", 0, 0, 0.8797], ["O", "9b", 0.1312, 0.8688, 0.6751], ["O", "9b", 0.1619, 0.8381, 0.4372], ["O", "9b", 0.1801, 0.8199, 0.2302], ["O", "9b", 0.2036, 0.7964, 0.9948]], "relaxed_in": "r²SCAN", "starting_structure": "a guess, made by putting other elements into another crystal's structure, and relaxing or resizing it with learned potentials"}, "ground_state": {"method": "r²SCAN", "program": "dft", "energy_above_hull_meV_per_atom": 3, "magnetic_order": "none"}, "notes_on_the_results": {"notes": ["Holes, whose edge lies at the zone-boundary point k = (0, 0.5, 1): 9.69 mₑ in the ab plane and 68 along c, with a harmonic mean of 13.6. Their density-of-states mass, with all bands and valleys, is 18.0 mₑ. At the edge's own wavevector, the next band lies 0.14 eV lower. Among the states within 0.1 eV of the edge, that vertical distance falls to about 0.03 eV."]}, "run_times": {"this_property": ["r²SCAN single point with band energies, 5 runs (21 atoms, 3×3×3 k-mesh): from 5 s (bands at 32 k-points) to 53 s (bands at 320 k-points) on 16 vCPUs, summing to 1.8 min.", "r²SCAN single point with band energies (21 atoms, 3×3×3 k-mesh, bands at 12 k-points): 23 s on 4 vCPUs (Intel Xeon).", "BoltzTraP2, band interpolation and Boltzmann transport (21 atoms, 4 bands, 230 irreducible k-points): 13 s on 4 vCPUs (AMD EPYC).", "Together these used 31 vCPU-minutes."]}}